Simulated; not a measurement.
{"property": "migration barrier, by several methods", "host": "GaSb", "host_structure": "zinc-blende", "defect": "interstitial Ni", "charge": 0, "unpaired_electrons": 0, "definition": "The highest point of the lowest path that was found on which the guest can travel without end in at least one direction, counted from the defect's lowest form (a form is a relaxed local minimum), at a fixed charge and spin. As for diffusion in equilibrium, the path needn't pass through that form, though a guest that starts there has to get out of it first. The guest may take a host atom's site while that atom stays beside it (within 3.3 Å for the lowest form, unless the path has a lower one, and about 4.7 Å on the way, or 0.3 Å more in the larger cell). It leaves out the energy to form the defect, and any trapping at others. That path is r²SCAN's, for travel in all three dimensions. A rough first look in r²SCAN tried the charges +2, +1 and 0, and set aside +2, for which it had no lowest form that held its carriers. This one was taken as the lowest of the rest over part of the gap. It needn't be the stable one at a given Fermi level.", "in_every_method": "The structures are r²SCAN's, in fixed supercells on the host's r²SCAN lattice, and the other methods' values are at those. A method shares the doubts of those that it builds on. There is no zero-point, thermal or spin–orbit term, and the two functionals have no added dispersion term. The values are for supercells with no spin polarisation, and a state with opposite moments on two parts of the defect can be lower.", "check_against_measurements": "The measured barriers were of guests and vacancies, mostly in silicon, all under 2.1 eV, and none of a halogen. RPA+ and CCSD(T) came no nearer than r²SCAN. The search can miss a lower form or path, which no later method would mend, and a measured barrier can include trapping or be along a harder direction.", "methods": [{"method": "r²SCAN", "program": "dft", "how": "Plane-wave PAW DFT, on the host's r²SCAN lattice, with the supercell fixed and all atoms free. Forms were relaxed from many starts and joined by climbing-image elastic bands, in r²SCAN at 420 eV, in 64 sites with 2×2×2 k-points. The search then went on from its low forms and hops in 128 sites with one mean-value k-point. In all it took 50 relaxations and 18 bands in r²SCAN. r²SCAN's barrier is from single points on the deciding structures, at 520 eV with 2×2×2 k-points. Those runs were made earlier, and aren't among the times below.", "known_error": "It missed 20 measured barriers in covalent semiconductors by 0.11 eV on average (at worst 0.75 too low).", "barrier_eV": 0.46}, {"method": "HSE06", "program": "dft", "how": "r²SCAN's value, plus the change from r²SCAN to HSE06 in self-consistent single points, in 64 sites at 520 eV with 2×2×2 k-points.", "known_error": "It missed 20 measured barriers in covalent semiconductors by 0.14 eV on average (at worst 0.76 too low).", "barrier_eV": 0.45}, {"method": "RPA+ on r²SCAN's orbitals", "program": "dft", "how": "r²SCAN's value, plus the change from r²SCAN to exact exchange with random-phase correlation and a local short-range correction, evaluated once on r²SCAN's orbitals. That is for the whole cell of 64 sites at 500 eV, without the cores' correlation, at the one k-point (½, ½, 0).", "known_error": "It missed 19 measured barriers in covalent semiconductors by 0.11 eV on average (at worst 0.78 too low). Another k-point moved its change by up to 0.24 eV in a test with a small gap, and by 0.03 or less in four others.", "barrier_eV": 0.43, "each_run_with_its_scf": ["40.0 minutes on 32 vCPUs, with 30 GiB", "42.7 minutes on 32 vCPUs, with 30 GiB"]}, {"method": "RPA+ on HSE06's orbitals", "program": "dft", "how": "HSE06's value, plus the change from HSE06 to exact exchange with random-phase correlation and a local short-range correction, evaluated once on HSE06's orbitals. That is for the whole cell of 64 sites at 500 eV, without the cores' correlation, at the one k-point (½, ½, 0).", "known_error": "It missed 20 measured barriers in covalent semiconductors by 0.11 eV on average (at worst 0.77 too low). Other k-points moved its change by up to 0.05 eV in five hops in Si and Ge.", "barrier_eV": 0.42, "each_run_with_its_scf": ["52.2 minutes on 32 vCPUs, with 38 GiB", "54.9 minutes on 32 vCPUs, with 38 GiB"]}, {"method": "CCSD(T) embedded in RPA+", "program": "dft", "how": "The value in RPA+ on HSE06's orbitals, plus the change when coupled cluster with singles, doubles and perturbative triples replaces it for a region around the defect, in the same cell and at the same k-point. It keeps about 8 to 11 virtual natural orbitals for each occupied one, with an MP2 correction for more. The rest of the crystal stays in RPA+.", "known_error": "It missed 20 measured barriers in covalent semiconductors by 0.11 eV on average (at worst 0.73 too low). A larger region or more virtual orbitals moved it by up to 0.03 eV in five simple closed-shell hops.", "why_null": "It wasn't run, since a region of whole shells, with all the nearest neighbours of the atoms that change, would have over about 48 occupied orbitals, the limit that was set for these machines' memory.", "barrier_eV": null}], "structures": {"about": "r²SCAN's places in the smaller cell, in Å, of the atoms near the change, at the minimum and then at the saddle, where like atoms are paired by nearness. The saddle needn't lie beside the minimum, so the arrows needn't show a single hop, and an atom's periodic image may be nearer to the guest than the place that is shown.", "unit_cell_ang": [[6.132, 0.0, 0.0], [0.0, 6.132, 0.0], [0.0, 0.0, 6.132]], "supercell_ang": [[0.0, 0.0, 12.265], [12.265, 0.0, 0.0], [0.0, 12.265, 0.0]], "atoms": ["Ni 0.00 0.00 0.00 → 0.28 -1.05 -0.58", "Ga -2.21 -0.80 -0.81 → -2.14 -0.90 -0.74", "Sb -0.67 -2.42 0.69 → -0.85 -2.59 0.95", "Ga 0.82 -0.79 2.22 → 0.77 -0.87 2.15", "Ga 0.82 2.24 -0.81 → 0.88 2.33 -0.87", "Sb -0.67 0.71 -2.43 → -0.59 0.71 -2.34", "Sb 2.44 0.71 0.68 → 2.32 0.69 0.62", "Ga 0.87 -3.91 -0.85 → 0.77 -3.79 -0.77", "Sb 2.38 -2.34 -2.37 → 2.32 -2.26 -2.32"]}, "run_times": ["r²SCAN single point, in the DFT code, 2 runs (65 atoms): 41 to 43 s each on 16 vCPUs (AMD EPYC).", "HSE06 single point, in the DFT code, 2 runs (65 atoms): 239 to 276 s each on 16 vCPUs (AMD EPYC).", "RPA+ single point on r²SCAN's orbitals, in the DFT code, 2 runs (65 atoms): 2,402 to 2,563 s each on 32 vCPUs (AMD EPYC).", "RPA+ single point on HSE06's orbitals, in the DFT code, 2 runs (65 atoms): 3,136 to 3,297 s each on 32 vCPUs (AMD EPYC)."]}